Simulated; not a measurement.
{"formula": "TaNb12Pd3", "space_group": "Pmmm", "property": "plasma frequency and Fermi velocity", "method": {"name": "r²SCAN", "program": "The DFT code and BoltzTraP2 26.3.1", "known_error": "In our tests on 28 metals, its plasma frequencies missed the measured ones by 13% in the median and were mostly too high, most of all in the magnets Fe and FeSn, at 1.7 and 2.6 times the measured."}, "notes": ["BoltzTraP2 interpolated the bands from 6084 irreducible k-points. The sums over the Fermi surface are at 300 K, without spin–orbit coupling. The plasma frequency is Drude's, unscreened. All electrons are taken to have one mean free path λ, which isn't calculated. Correlations that make electrons heavier are left out."], "structure": {"cell": {"a": 5.205, "b": 5.197, "c": 10.411}, "sites": [["Ta", "1a", 0, 0, 0], ["Nb", "2o", 0.5, 0.2498, 0], ["Nb", "2p", 0.5, 0.2511, 0.5], ["Nb", "2r", 0, 0.5, 0.1302], ["Nb", "2r", 0, 0.5, 0.3794], ["Nb", "4w", 0.2486, 0, 0.2501], ["Pd", "1c", 0, 0, 0.5], ["Pd", "2t", 0.5, 0.5, 0.2526]], "relaxed_in": "r²SCAN", "starting_structure": "a guess, made by putting other elements into another crystal's structure, and relaxing or resizing it with learned potentials"}, "values": {"plasma_frequency_eV": 2.36, "rms_fermi_velocity_1e5_m_per_s": 1.88, "resistivity_times_mean_free_path_1e-16_ohm_m2": 18.9, "lowest_plasma_frequency_eV": 1.91, "highest_plasma_frequency_eV": 2.82, "resistivity_times_mean_free_path_along_best_axis_1e-16_ohm_m2": 13.7, "resistivity_times_mean_free_path_along_worst_axis_1e-16_ohm_m2": 29.4}, "ground_state": {"method": "r²SCAN", "program": "dft", "energy_above_hull_meV_per_atom": 23, "magnetic_order": "none"}, "notes_on_the_results": {"notes": ["The plasma frequency is 2.82 eV along b, 2.26 along a and 1.91 along c, with a root mean square of 2.36. On their own k-mesh, these sums have 1.06 states per eV and atom at the Fermi level.", "The resistivity times λ is 13.7 × 10⁻¹⁶ Ω m² along b, 19.2 along a and 29.4 along c, with a harmonic mean of 18.9."]}, "run_times": {"this_property": ["r²SCAN single point with band energies, 21 runs (16 atoms, 180 k-points): from 14 s (bands at 343 k-points) to 80 s (bands at 320 k-points) on 16 vCPUs, summing to 15 min.", "BoltzTraP2, band interpolation and Boltzmann transport, 5 runs (16 atoms): from 4 s (13 bands, 64 irreducible k-points) to 31 s (14 bands, 2,197 irreducible k-points) on 4 vCPUs (AMD EPYC), summing to 53 s.", "BoltzTraP2, band interpolation and Boltzmann transport (16 atoms, 14 bands, 6,084 irreducible k-points): 2.2 min on 32 vCPUs (AMD EPYC).", "Together these used 5.1 vCPU-hours."]}}